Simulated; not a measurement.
{"property": "the binding of an adsorbed atom to a step, and its effect on the step's energy", "crystal": "fcc Ir", "terrace": "(111)", "step": "the B step (close-packed, with a triangular microfacet)", "guest": "C", "series": ["Adsorbed atoms at the B step (close-packed, with a triangular microfacet) on Ir(111), by the guest", "C adsorbed at steps, by the surface and its step"], "method": "Plane-wave PAW DFT in VASP 6.6.1, in r²SCAN+rVV10, PBEsol and RPBE, with the datasets C and Ir (made for PBE), a cutoff of 400 eV and 0.3 eV of first-order Methfessel–Paxton smearing, from which the energies are extrapolated to none. In rVV10, b is 11.95. PBEsol relaxed the atoms, keeping their symmetry, until no force passed 0.020 eV/Å, with rough real-space projectors and 8 k-points in the whole zone. Each method's energy is a single point on that structure, stretched to the method's own bulk lattice, on 18 k-points in PBEsol and as dense a mesh in the others. The runs have no spin. There is no spin–orbit, zero-point or thermal term. No reconstruction was tried, though some real faces and edges have one. The slab is a (332) vicinal face of 81 atoms, about 5 layers thick with its lowest 39 atoms held, whose terraces are 12.5 Å wide. It has one guest in each 8.1 Å along the steps. All sites share that cell and k-mesh, and the single points have a dipole correction.", "definitions": "The guest was relaxed from 4 hollow, bridge and top sites in the terrace's middle, and from 7 at the step: the hollows beside its edge or its foot, which is the lower terrace's first bare row, and the edge's bridges and tops. Of those starts, 1 was stopped after at most 15 steps, while still moving and over 0.5 eV above the lowest at the same place. Starts that ended alike are listed once, and one that slid to a repeat of a terrace's site nearer to a step is left out, though it can lie lower. Up to three sites at each place, within 0.15 eV of its lowest, then had each method's single point. No vibrations were calculated, so some sites may be saddles. Sites under the surface, at kinks or in place of a host's atom weren't tried, and may lie lower. The binding is the lowest energy in the terrace's middle less the lowest at the step, so a positive one means that the guest gathers at steps. The ratio of occupancies is the Boltzmann factor of that alone, for dilute guests in equilibrium. The change in the step's energy is for moving one guest from the terraces to each 8.1 Å of step. Distances are PBEsol's, with the edge and the terrace's plane taken at the unrelaxed sites, and neighbours' coordinates are along the step, across it towards the lower terrace, and up from the terrace. A change in the work function is from the clean slab's, is converged only to about 0.04 eV, and is left out where a run's density hadn't settled enough for that.", "known_errors": "This method missed our check against 30 observations of whether a guest gathers at steps, which asked it to beat always guessing steps. The sign of r²SCAN+rVV10's binding was right in 27 of the 29 that it was run on, and PBEsol's and RPBE's in 28 of 30, exactly as many as by that guess. Every wrong sign was that of a binding within about 0.06 eV of zero, and r²SCAN+rVV10's for Fe in Pt compared unlike magnetic states. The test is weak: only two of the observed guests stay on terraces, several were seen as rows and not as single atoms, and it doesn't test the binding's size. Those counts are for our usual k-mesh. On a denser one, r²SCAN+rVV10's binding of S on Cu(100) goes from just under zero to 0.02 eV, which makes that sign wrong too. The cell's size is the largest numerical error that we found. In PBEsol tests of guests on Cu, Mo and Ru, terraces about 1.5 times as wide moved the binding by 0.01 to 0.12 eV, which is 5 to 40% of those over 0.1 eV. From five to seven layers, that of Cu in Mo ranged from 0.30 to 0.35 eV. From five to eight, that of In in Cu fell from 0.13 to 0.09 eV, though on a denser k-mesh only from 0.11 to 0.10. Denser meshes moved four guests' bindings by at most 0.02 eV (17%), but that of S on a thinner slab of Cu(100) from 0.03 to 0.06 eV. For 40 guests on Cu and Ag that we chose for their sensitivity to the mesh, one 1.4 times as dense each way as our usual one moved the bindings by a median of 0.03 eV and by at most 0.05 eV, and those over 0.1 eV by 4 to 30%. On Al, a mesh 1.7 times as dense each way as our usual one moved them by up to 0.05 eV, which took that of Ag from 0.25 to 0.20 eV (20%). Relaxing in each method moved those of In and O on Cu, which have no spin, by under 0.01 eV (5%). In r²SCAN+rVV10 it lowered that of Mo in Cu, whose moment differs between methods, by 0.03 eV (19%). Randomly moved starts found no lower site in four cases.", "binding_to_the_step_eV": {"r²SCAN+rVV10": 0.13, "PBEsol": 0.19, "RPBE": 0.07}, "agreement": "The methods agree on its sign, and their range is 91% of their mean.", "lowest_at_the_step": {"r²SCAN+rVV10": "site 4", "PBEsol": "site 4", "RPBE": "site 4"}, "check_of_the_k_mesh": "On the relaxations' mesh, which is about 1.5 times as coarse each way, PBEsol's binding changes by +10 meV (5%), and its energies relative to the terrace by up to 10 meV. The values' own mesh usually errs by much less.", "log10_of_the_ratio_of_the_best_step_site's_occupancy_to_the_best_terrace_site's": {"25 °C": {"r²SCAN+rVV10": 2.2, "PBEsol": 3.2, "RPBE": 1.2}, "200 °C": {"r²SCAN+rVV10": 1.4, "PBEsol": 2.0, "RPBE": 0.7}, "400 °C": {"r²SCAN+rVV10": 1.0, "PBEsol": 1.4, "RPBE": 0.5}}, "change_in_the_step's_energy_at_this_coverage_meV_per_ang": {"r²SCAN+rVV10": -16, "PBEsol": -23, "RPBE": -8}, "clean_step_energy_from_thicker_slabs_meV_per_ang": {"r²SCAN+rVV10": 237, "PBEsol": 239, "RPBE": 188}, "sites": [{"site": 1, "place": "on the terrace, in an hcp hollow", "nearest_atoms": "3 Ir of the terrace at 1.94 Å", "above_the_terrace's_plane_ang": 1.02, "energy_relative_to_the_lowest_on_the_terrace_eV": {"r²SCAN+rVV10": 0.0, "PBEsol": 0.0, "RPBE": 0.0}, "neighbours_from_the_guest_ang": ["Ir -1.43 -0.82 -1.03", "Ir 1.43 -0.82 -1.03", "Ir 0.00 1.65 -1.03", "Ir 0.00 0.00 -3.28"]}, {"site": 2, "place": "on the terrace, in an fcc hollow", "nearest_atoms": "3 Ir of the terrace at 1.94 to 1.95 Å", "above_the_terrace's_plane_ang": 1.08, "energy_above_this_place's_lowest_in_the_relaxations_eV": {"PBEsol": 0.3}}, {"site": 3, "place": "on the terrace", "nearest_atoms": "1 Ir of the terrace at 1.72 Å", "above_the_terrace's_plane_ang": 2.09, "energy_above_this_place's_lowest_in_the_relaxations_eV": {"PBEsol": 2.03}}, {"site": 4, "place": "at the step", "nearest_atoms": "1 Ir of the edge at 1.97 Å, 1 Ir of the terrace at 1.97 Å and 2 Ir of the foot at 2.07 Å", "beyond_the_edge_ang": 1.64, "above_the_edge_ang": -0.94, "energy_relative_to_the_lowest_on_the_terrace_eV": {"r²SCAN+rVV10": -0.13, "PBEsol": -0.19, "RPBE": -0.07}, "change_in_the_work_function_eV": {"PBEsol": 0.06}, "neighbours_from_the_guest_ang": ["Ir 0.00 1.54 -1.22", "Ir 0.00 -1.76 0.88", "Ir -1.42 -0.84 -1.25", "Ir 1.42 -0.84 -1.25"]}, {"site": 5, "place": "at the step", "nearest_atoms": "2 Ir of the edge at 1.86 Å", "beyond_the_edge_ang": 0.4, "above_the_edge_ang": 1.02, "energy_above_this_place's_lowest_in_the_relaxations_eV": {"PBEsol": 0.25}}, {"site": 6, "place": "at the step, in an fcc hollow", "nearest_atoms": "2 Ir of the edge at 1.92 Å and 1 Ir of the terrace at 2.05 Å", "beyond_the_edge_ang": -0.66, "above_the_edge_ang": 1.1, "energy_above_this_place's_lowest_in_the_relaxations_eV": {"PBEsol": 0.26}}, {"site": 7, "place": "at the step, in an hcp hollow", "nearest_atoms": "1 Ir of the edge at 1.90 Å and 2 Ir of the terrace at 1.95 Å", "beyond_the_edge_ang": -1.58, "above_the_edge_ang": 0.96, "energy_above_this_place's_lowest_in_the_relaxations_eV": {"PBEsol": 0.33}}, {"site": 8, "place": "at the step, in an fcc hollow", "nearest_atoms": "2 Ir of the terrace at 1.96 Å and 1 Ir of the foot at 2.00 Å", "beyond_the_edge_ang": 2.43, "above_the_edge_ang": -0.99, "energy_above_this_place's_lowest_in_the_relaxations_eV": {"PBEsol": 0.94}}, {"site": 9, "place": "at the step", "nearest_atoms": "1 Ir of the edge at 1.72 Å", "beyond_the_edge_ang": 0.85, "above_the_edge_ang": 1.52, "energy_above_this_place's_lowest_in_the_relaxations_eV": {"PBEsol": 1.67}}], "clean_slab_in_PBEsol": {"work_function_eV": 5.41, "atom_of_the_terrace": {"neighbours_within_3.3_ang": 9, "filled_d_states'_centre_relative_to_the_Fermi_level_eV": -3.15}, "atom_of_the_foot": {"neighbours_within_3.3_ang": 11, "filled_d_states'_centre_relative_to_the_Fermi_level_eV": -3.54}, "atom_of_the_edge": {"neighbours_within_3.3_ang": 7, "filled_d_states'_centre_relative_to_the_Fermi_level_eV": -2.91}}, "bulk_lattices_ang": {"r²SCAN+rVV10": {"a": 3.848}, "PBEsol": {"a": 3.835}, "RPBE": {"a": 3.888}}, "run_times": ["r²SCAN+rVV10 fit of a bulk lattice, in VASP (1 atoms): 113 s on 16 vCPUs (AMD EPYC).", "PBEsol fit of a bulk lattice, in VASP (1 atoms): 34 s on 16 vCPUs (AMD EPYC).", "RPBE fit of a bulk lattice, in VASP (1 atoms): 33 s on 16 vCPUs (AMD EPYC).", "PBEsol relaxation of a slab, in VASP (27 atoms): 611 s on 16 vCPUs (AMD EPYC).", "PBEsol relaxation of a slab, in VASP, 10 runs (82 atoms): 462 to 1,761 s each on 32 vCPUs (AMD EPYC, Intel Xeon).", "PBEsol relaxation of a slab, in VASP, which ended unfinished, 4 runs (82 atoms): 1,548 to 2,318 s each on 32 vCPUs (AMD EPYC).", "PBEsol single point of a slab, in VASP, 5 runs (81 to 82 atoms): 711 to 1,291 s each on 32 vCPUs (AMD EPYC).", "r²SCAN+rVV10 single point of a slab, in VASP, 3 runs (82 atoms): 1,409 to 2,138 s each on 32 vCPUs (AMD EPYC, Intel Xeon).", "RPBE single point of a slab, in VASP, 3 runs (82 atoms): 931 to 1,629 s each on 32 vCPUs (AMD EPYC, Intel Xeon)."]}